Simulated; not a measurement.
{"property": "the segregation of a surface solute to a step, and its effect on the step's energy", "crystal": "fcc Ir", "terrace": "(111)", "step": "the B step (close-packed, with a triangular microfacet)", "guest": "Mn", "series": ["Solutes at the B step (close-packed, with a triangular microfacet) on Ir(111), by the guest", "Mn as a solute at steps, by the surface and its step"], "method": "Plane-wave PAW DFT in VASP 6.6.1, in r²SCAN+rVV10, PBEsol and RPBE, with the datasets Mn_pv and Ir (made for PBE), a cutoff of 400 eV and 0.3 eV of first-order Methfessel–Paxton smearing, from which the energies are extrapolated to none. In rVV10, b is 11.95. PBEsol relaxed the atoms, keeping their symmetry, until no force passed 0.019 eV/Å, with rough real-space projectors and 8 k-points in the whole zone. Each method's energy is a single point on that structure, stretched to the method's own bulk lattice, on 18 k-points in PBEsol and as dense a mesh in the others. The guest began with 8 μB (shared over all its dataset's valence electrons) in every run, with collinear spins, from a density without spin. The guest's moment is that within its PAW sphere. There is no spin–orbit, zero-point or thermal term. No reconstruction was tried, though some real faces and edges have one. The slab is a (332) vicinal face of 81 atoms, about 5 layers thick with its lowest 39 atoms held, whose terraces are 12.5 Å wide. It has one guest in each 8.1 Å along the steps. All sites share that cell and k-mesh, and the single points have a dipole correction.", "definitions": "The guest took the place of one Ir atom in the top layer: in the terrace's middle, in the step's edge, or in its foot, which is the lower terrace's first bare row. It was also added against the step, where the next row would begin, and in each sort of hollow in the terrace's middle. Those slabs have one more Ir atom, which is counted at the bulk metal's energy, as if it came from a kink. Deeper sites, kinks and pairs of guests weren't tried, and any of them may lie lower. The binding is the lowest energy in the terrace's middle less the lowest at the step, so a positive one means that the guest gathers at steps. The ratio of occupancies is the Boltzmann factor of that alone, for dilute guests in equilibrium. The change in the step's energy is for moving one guest from the terraces to each 8.1 Å of step. Distances are PBEsol's, with the edge and the terrace's plane taken at the unrelaxed sites, and neighbours' coordinates are along the step, across it towards the lower terrace, and up from the terrace. A change in the work function is from the clean slab's, is converged only to about 0.04 eV, and is left out where a run's density hadn't settled enough for that.", "known_errors": "This method missed our check against 30 observations of whether a guest gathers at steps, which asked it to beat always guessing steps. The sign of r²SCAN+rVV10's binding was right in 27 of the 29 that it was run on, and PBEsol's and RPBE's in 28 of 30, exactly as many as by that guess. Every wrong sign was that of a binding within about 0.06 eV of zero, and r²SCAN+rVV10's for Fe in Pt compared unlike magnetic states. The test is weak: only two of the observed guests stay on terraces, several were seen as rows and not as single atoms, and it doesn't test the binding's size. Those counts are for our usual k-mesh. On a denser one, r²SCAN+rVV10's binding of S on Cu(100) goes from just under zero to 0.02 eV, which makes that sign wrong too. The cell's size is the largest numerical error that we found. In PBEsol tests of guests on Cu, Mo and Ru, terraces about 1.5 times as wide moved the binding by 0.01 to 0.12 eV, which is 5 to 40% of those over 0.1 eV. From five to seven layers, that of Cu in Mo ranged from 0.30 to 0.35 eV. From five to eight, that of In in Cu fell from 0.13 to 0.09 eV, though on a denser k-mesh only from 0.11 to 0.10. Denser meshes moved four guests' bindings by at most 0.02 eV (17%), but that of S on a thinner slab of Cu(100) from 0.03 to 0.06 eV. For 40 guests on Cu and Ag that we chose for their sensitivity to the mesh, one 1.4 times as dense each way as our usual one moved the bindings by a median of 0.03 eV and by at most 0.05 eV, and those over 0.1 eV by 4 to 30%. On Al, a mesh 1.7 times as dense each way as our usual one moved them by up to 0.05 eV, which took that of Ag from 0.25 to 0.20 eV (20%). Relaxing in each method moved those of In and O on Cu, which have no spin, by under 0.01 eV (5%). In r²SCAN+rVV10 it lowered that of Mo in Cu, whose moment differs between methods, by 0.03 eV (19%). Randomly moved starts found no lower site in four cases.", "binding_to_the_step_eV": {"r²SCAN+rVV10": 0.45, "PBEsol": 0.4, "RPBE": 0.33}, "agreement": "The methods agree on its sign, and their range is 30% of their mean.", "energies_relative_to_that_in_the_terrace_eV": {"in the edge": {"r²SCAN+rVV10": -0.45, "PBEsol": -0.4, "RPBE": -0.33}, "in the foot": {"r²SCAN+rVV10": 0.3, "PBEsol": 0.13, "RPBE": 0.17}, "added against the step": {"r²SCAN+rVV10": -0.14, "PBEsol": -0.06, "RPBE": -0.04}, "added on the terrace": {"r²SCAN+rVV10": 0.55, "PBEsol": 0.69, "RPBE": 0.54}}, "lowest_at_the_step": {"r²SCAN+rVV10": "in the edge", "PBEsol": "in the edge", "RPBE": "in the edge"}, "check_of_the_k_mesh": "On the relaxations' mesh, which is about 1.5 times as coarse each way, PBEsol's binding changes by -2 meV (1%), and its energies relative to the terrace by up to 4 meV. The values' own mesh usually errs by much less.", "log10_of_the_ratio_of_the_best_step_site's_occupancy_to_the_best_terrace_site's": {"25 °C": {"r²SCAN+rVV10": 7.6, "PBEsol": 6.7, "RPBE": 5.6}, "200 °C": {"r²SCAN+rVV10": 4.8, "PBEsol": 4.2, "RPBE": 3.5}, "400 °C": {"r²SCAN+rVV10": 3.4, "PBEsol": 3.0, "RPBE": 2.5}}, "change_in_the_step's_energy_at_this_coverage_meV_per_ang": {"r²SCAN+rVV10": -55, "PBEsol": -49, "RPBE": -40}, "clean_step_energy_from_thicker_slabs_meV_per_ang": {"r²SCAN+rVV10": 237, "PBEsol": 239, "RPBE": 188}, "second_start_of_the_spin": "Where the guest kept a moment in r²SCAN+rVV10, that method began again from PBEsol's magnetic state, and the lower end counts. The two ends agreed within 0.01 eV.", "sites": [{"site": 1, "place": "in the terrace", "nearest_atoms": "6 Ir of the terrace at 2.68 to 2.72 Å and 3 Ir beneath the surface at 2.69 to 2.71 Å", "above_the_terrace's_plane_ang": -0.01, "energy_relative_to_that_in_the_terrace_eV": {"r²SCAN+rVV10": 0.0, "PBEsol": 0.0, "RPBE": 0.0}, "moment_muB": {"r²SCAN+rVV10": 3.9, "PBEsol": 3.3, "RPBE": 3.6}, "neighbours_from_the_guest_ang": ["Ir 1.36 -2.31 -0.06", "Ir -1.36 -2.31 -0.06", "Ir 1.34 0.77 -2.21", "Ir -1.34 0.77 -2.21", "Ir 0.00 -1.55 -2.22", "Ir 1.35 2.35 -0.08", "Ir -1.35 2.35 -0.08", "Ir 2.72 -0.01 -0.07", "Ir -2.72 -0.01 -0.07"]}, {"site": 2, "place": "in the edge", "nearest_atoms": "1 Ir beneath the surface at 2.59 Å, 2 Ir of the foot at 2.64 Å, 2 Ir of the terrace at 2.65 Å and 2 Ir of the edge at 2.74 Å", "beyond_the_edge_ang": -0.12, "above_the_edge_ang": -0.08, "energy_relative_to_that_in_the_terrace_eV": {"r²SCAN+rVV10": -0.45, "PBEsol": -0.4, "RPBE": -0.33}, "change_in_the_work_function_eV": {"PBEsol": -0.12}, "moment_muB": {"r²SCAN+rVV10": 4.0, "PBEsol": 3.5, "RPBE": 3.7}, "neighbours_from_the_guest_ang": ["Ir 0.00 -1.45 -2.15", "Ir -1.35 0.94 -2.07", "Ir 1.35 0.94 -2.07", "Ir -1.36 -2.28 0.00", "Ir 1.36 -2.28 0.00", "Ir 2.74 -0.05 -0.04", "Ir -2.74 -0.05 -0.04"]}, {"site": 3, "place": "in the foot", "nearest_atoms": "2 Ir of the edge at 2.60 Å, 2 Ir of the terrace at 2.68 Å, 2 Ir of the foot at 2.70 Å and 5 Ir beneath the surface at 2.71 to 2.78 Å", "beyond_the_edge_ang": 0.83, "above_the_edge_ang": -2.16, "energy_relative_to_that_in_the_terrace_eV": {"r²SCAN+rVV10": 0.3, "PBEsol": 0.13, "RPBE": 0.17}, "moment_muB": {"r²SCAN+rVV10": 3.6, "PBEsol": 2.8, "RPBE": 3.1}, "neighbours_from_the_guest_ang": ["Ir 1.32 -0.96 2.02", "Ir -1.32 -0.96 2.02", "Ir 1.34 2.32 -0.12", "Ir -1.34 2.32 -0.12", "Ir 2.70 0.01 0.00", "Ir -2.70 0.01 0.00", "Ir 1.35 0.70 -2.25", "Ir -1.35 0.70 -2.25", "Ir 1.35 -2.41 -0.10", "Ir -1.35 -2.41 -0.10", "Ir 0.00 -1.62 -2.26"]}, {"site": 4, "place": "added against the step", "nearest_atoms": "1 Ir of the foot at 2.48 Å, 2 Ir of the terrace at 2.63 Å and 2 Ir of the edge at 2.67 Å", "beyond_the_edge_ang": 2.19, "above_the_edge_ang": -0.18, "energy_relative_to_that_in_the_terrace_eV": {"r²SCAN+rVV10": -0.14, "PBEsol": -0.06, "RPBE": -0.04}, "change_in_the_work_function_eV": {"PBEsol": -0.25}, "moment_muB": {"r²SCAN+rVV10": 4.1, "PBEsol": 3.7, "RPBE": 3.8}, "neighbours_from_the_guest_ang": ["Ir 0.00 -1.41 -2.04", "Ir -1.35 0.97 -2.04", "Ir 1.35 0.97 -2.04", "Ir -1.35 -2.30 0.08", "Ir 1.35 -2.30 0.08"]}, {"site": 5, "place": "added on the terrace, in an hcp hollow", "nearest_atoms": "3 Ir of the terrace at 2.47 Å", "above_the_terrace's_plane_ang": 1.83, "energy_relative_to_that_in_the_terrace_eV": {"r²SCAN+rVV10": 0.55, "PBEsol": 0.69, "RPBE": 0.54}, "change_in_the_work_function_eV": {"PBEsol": -0.69}, "moment_muB": {"r²SCAN+rVV10": 4.1, "PBEsol": 3.8, "RPBE": 3.9}, "neighbours_from_the_guest_ang": ["Ir -1.41 -0.81 -1.86", "Ir 1.41 -0.81 -1.86", "Ir 0.00 1.62 -1.87"]}, {"site": 6, "place": "added on the terrace, in an fcc hollow", "nearest_atoms": "3 Ir of the terrace at 2.48 to 2.49 Å", "above_the_terrace's_plane_ang": 1.88, "energy_above_this_place's_lowest_in_the_relaxations_eV": {"PBEsol": 0.07}, "moment_muB": {"PBEsol": 3.8}}], "clean_slab_in_PBEsol": {"work_function_eV": 5.41, "atom_of_the_terrace": {"neighbours_within_3.3_ang": 9, "filled_d_states'_centre_relative_to_the_Fermi_level_eV": -3.15}, "atom_of_the_foot": {"neighbours_within_3.3_ang": 11, "filled_d_states'_centre_relative_to_the_Fermi_level_eV": -3.54}, "atom_of_the_edge": {"neighbours_within_3.3_ang": 7, "filled_d_states'_centre_relative_to_the_Fermi_level_eV": -2.91}}, "bulk_lattices_ang": {"r²SCAN+rVV10": {"a": 3.848}, "PBEsol": {"a": 3.835}, "RPBE": {"a": 3.888}}, "doubts": ["Some of these results are doubtful; see the notes after them."], "notes_on_the_results": {"doubts": ["The single points leave forces of up to 0.74 eV/Å in r²SCAN+rVV10 and 0.35 eV/Å in RPBE, so relaxing further in those methods would change the energy more than usual."]}, "run_times": ["r²SCAN+rVV10 fit of a bulk lattice, in VASP (1 atoms): 113 s on 16 vCPUs (AMD EPYC).", "PBEsol fit of a bulk lattice, in VASP (1 atoms): 34 s on 16 vCPUs (AMD EPYC).", "RPBE fit of a bulk lattice, in VASP (1 atoms): 33 s on 16 vCPUs (AMD EPYC).", "PBEsol relaxation of a slab, in VASP (27 atoms): 611 s on 16 vCPUs (AMD EPYC).", "PBEsol relaxation of a slab, in VASP, 6 runs (81 to 82 atoms): 1,687 to 2,995 s each on 32 vCPUs (AMD EPYC, Intel Xeon).", "PBEsol single point of a slab, in VASP, 7 runs (81 to 82 atoms): 1,035 to 2,554 s each on 32 vCPUs (AMD EPYC).", "r²SCAN+rVV10 single point of a slab, in VASP, 10 runs (81 to 82 atoms): 2,458 to 12,505 s each on 32 vCPUs (AMD EPYC, Intel Xeon).", "RPBE single point of a slab, in VASP, 5 runs (81 to 82 atoms): 1,920 to 3,976 s each on 32 vCPUs (AMD EPYC, Intel Xeon)."]}